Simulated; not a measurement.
{"formula": "KBeH3", "space_group": "P2_1/c", "property": "band gap", "method": {"name": "HSE06, without phonons or spin–orbit coupling, but for the values that name the coupling", "program": "dft", "known_error": "In our tests on crystals other than halides to which it gave 4 to 6 eV, HSE06 missed 14 measured band gaps by 0.4 eV on average, nearly always too narrow, and 28 edges of absorption by as much, either way."}, "notes": ["Coordinates of k are in the reciprocal axes of the conventional cell."], "values": {"band_gap_eV": 5.31, "gap_type": "indirect", "valence_top_at": "zone-boundary point k = (0.5, 0, 0)", "conduction_bottom_at": "Γ", "least_direct_gap_eV": 5.48, "least_direct_gap_at": "zone-boundary point k = (0.5, 0, 0)", "band_gap_with_spin_orbit_eV": 5.31}, "structure": {"cell": {"a": 5.908, "b": 4.803, "c": 10.596, "beta": 116.39}, "sites": [["K", "4e", 0.2252, 0.2418, 0.1805], ["Be", "4e", 0.3654, 0.6566, 0.9671], ["H", "4e", 0.2618, 0.7433, 0.3271], ["H", "4e", 0.2594, 0.7505, 0.5557], ["H", "4e", 0.3559, 0.1547, 0.4631]], "relaxed_in": "r²SCAN", "starting_structure": "a guess, made by putting other elements into another crystal's structure, and relaxing or resizing it with learned potentials"}, "ground_state": {"method": "r²SCAN", "program": "dft", "energy_above_hull_meV_per_atom": 0, "band_gap_eV": 4.63, "magnetic_order": "none"}, "notes_on_the_results": {"notes": ["Spin–orbit coupling doesn't change the gap in r²SCAN on this structure, and so is taken not to change HSE06's."]}, "run_times": {"this_property": ["HSE06 single point with band energies (20 atoms, 24 k-points, bands at 2 k-points): 12 s on 16 vCPUs (AMD EPYC).", "r²SCAN+SOC single point with band energies (20 atoms, 36 k-points, with a search for the band edges over many further k-points): 8 s on 16 vCPUs (AMD EPYC).", "Together these used 5.3 vCPU-minutes.", "Of these, the runs added for a study of the band edges with spin–orbit coupling (methods run: r²SCAN+SOC) used 2.1 vCPU-minutes.", "A calculation may also rest on runs that weren't added for it."]}}